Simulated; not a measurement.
{"formula": "Mg3Mo2O8(SeO3)", "space_group": "P-1", "property": "elastic stiffness", "method": {"name": "r²SCAN, from the stresses under strains of about 1% with the atoms relaxed, at 0 K", "program": "dft", "known_error": "In our tests of r²SCAN on semiconductors and insulators without moments, the bulk modulus was typically 6% from the measured one (167 crystals), and the shear modulus 4%, mostly too high (57)."}, "notes": ["The constants are the independent ones, in Voigt's notation, with x along a and y in the plane of a and b.", "The first three moduli are a polycrystal's, as Hill's means of Reuss's and Voigt's bounds, and they give the sound speeds and the Debye temperature. The hydrostatic bulk modulus is a single crystal's, in the limit of zero pressure. The minimum conductivity is Cahill's estimate of what vibrations alone would carry in the same solid fully disordered, at high temperature, and isn't the crystal's.", "An elastically stable crystal can still have unstable vibrations.", "The remaining notes are on the crystal's structure and ground state.", "In a wide-gap oxide of Ti, V, Nb, Ta, Mo or W, the gap in r²SCAN is typically 0 to 15% below the measured edge of absorption, by our tests."], "structure": {"cell": {"a": 6.533, "b": 6.549, "c": 10.007, "alpha": 74.41, "beta": 87.04, "gamma": 85.1}, "sites": [["Mg", "2i", 0.0323, 0.2985, 0.1258], ["Mg", "2i", 0.2326, 0.689, 0.6095], ["Mg", "2i", 0.3397, 0.3184, 0.8709], ["Mo", "2i", 0.1081, 0.7058, 0.2354], ["Mo", "2i", 0.2122, 0.2844, 0.4999], ["Se", "2i", 0.4716, 0.8538, 0.8151], ["O", "2i", 0.0152, 0.3669, 0.9088], ["O", "2i", 0.0637, 0.9787, 0.1934], ["O", "2i", 0.0832, 0.3404, 0.3273], ["O", "2i", 0.124, 0.6501, 0.4346], ["O", "2i", 0.2027, 0.0114, 0.557], ["O", "2i", 0.218, 0.354, 0.6723], ["O", "2i", 0.2895, 0.668, 0.8136], ["O", "2i", 0.3399, 0.9962, 0.9086], ["O", "2i", 0.3507, 0.3008, 0.0747], ["O", "2i", 0.3662, 0.6648, 0.1979], ["O", "2i", 0.4654, 0.32, 0.4456]], "relaxed_in": "r²SCAN", "starting_structure": "a guess, made by putting other elements into another crystal's structure, and relaxing or resizing it with learned potentials"}, "values": {"bulk_modulus_GPa": 105, "shear_modulus_GPa": 51.1, "young_modulus_GPa": 132, "poisson_ratio": 0.29, "elastically_stable": true, "elastic_constants_GPa": {"C11": 194, "C12": 52.4, "C13": 71.9, "C22": 188, "C23": 70.0, "C33": 185, "C44": 42.6, "C55": 51.5, "C66": 44.2, "C14": 3.3, "C15": 8.7, "C16": -0.1, "C24": 6.3, "C25": 0.3, "C26": 2.9, "C34": 13.7, "C35": 11.0, "C36": 0.5, "C45": 3.5, "C46": 3.7, "C56": 4.9}, "density_g_per_cm3": 4.2, "hydrostatic_bulk_modulus_GPa": 104, "bulk_modulus_bounds_GPa": [104, 106], "shear_modulus_bounds_GPa": [49.8, 52.5], "universal_anisotropy_index": 0.3, "bulk_over_shear_modulus": 2.06, "young_moduli_along_x_y_z_GPa": [162, 157, 140], "linear_compressibilities_along_x_y_z_per_TPa": [3.18, 3.35, 3.09], "longitudinal_sound_speed_km_per_s": 6.42, "transverse_sound_speed_km_per_s": 3.49, "mean_sound_speed_km_per_s": 3.89, "debye_temperature_K": 505, "minimum_lattice_thermal_conductivity_W_per_m_K": 1.4}, "ground_state": {"method": "r²SCAN", "program": "dft", "energy_above_hull_meV_per_atom": 5, "magnetic_order": "none"}, "run_times": {"this_property": ["r²SCAN relaxation in a fixed cell for the elastic constants, 13 runs (34 atoms, 60 k-points): from 18 s (2 steps) to 87 s (6 steps) on 16 vCPUs, summing to 13 min."]}}